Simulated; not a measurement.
{"property": "local vibrational modes of a defect", "host": "4H-SiC", "formula": "SiC", "defect": "Sc on a site of Si paired with an interstitial O", "symbol": "Sc_Si–O_i", "charge": "0", "space_group_of_the_host": "P6_3mc", "series": ["Local modes of an interstitial O paired with another defect, in 4H-SiC", "Local modes of Sc_Si–O_i in 4H-SiC, by charge", "Local modes of Sc_Si–O_i(0) across hosts"], "method": "Every value is calculated by DFT, and not measured, in the plane-wave PAW program VASP 6.6.1, and is in the meta-GGA r²SCAN unless it's under another method's name. The cell has 96 sites, on the lattice of r²SCAN in our DFT code, with one mean-value k-point, a cutoff of 500 eV and the PAW files C_GW_new, O_GW_new, Sc_sv_GW and Si. Each run began with a rough one in PBEsol. The form and spin that it starts from were the lowest at this charge in HSE06, in a search of many sites, shapes and spins in our DFT code, on an earlier build, in which this charge is stable for some Fermi levels. That leaves out states whose carrier spreads into the host's bands. Such a search misses a lower form in about 4% of cases. r²SCAN relaxed that start, and moved the light atom (O#1) by ±0.02 Å along three axes. The other force constants began as the perfect supercell's in r²SCAN, with guessed springs for new bonds. Those that a local mode needs were then calculated, by further moves along it, until at least 95% of it lay along calculated moves. That analysis is by our own code. To compare methods, the screened hybrid HSE06 and the GGAs PBEsol and RPBE were each set to relax the defect in that cell, and to move it there along the highest of those modes, up to three (only the highest of a degenerate set), allowing for a small change in their shape. All keep that one lattice. Each method's own would change its values. There is no dispersion term, spin–orbit coupling, temperature or zero-point expansion of the lattice.", "lab_check": "For modes of heavier atoms, r²SCAN passed a check against 45 measured lines in semiconductors, with none in an oxide. It found no mode for one. Its harmonic values of the rest were 2.0% off on average and 9% at worst, and its changes between defects in one host were 8% off, with the right sign in 269 of the 270 that were over 3%. HSE06 was about 2% off, and PBEsol and RPBE 3 to 4% too low. Over both H and heavier atoms, 45 isotope shifts were 4.6% off. Most of the measured lines were read in abstracts, reviews and tables, and no mode in a gap of the host's bands was among them.", "known_error": "In 95 defects in oxides, nitrides and other crystals with wide gaps, a cell of about twice this size changed local modes by 0.5% on average and 2.6% at most, but for one that relaxed otherwise. A 2×2×2 k-mesh changed those of about 120 defects by 0.2% on average and 3% at most. Harder PAW files at 950 eV changed 115 defects' modes by 0.5% on average and 7% at most. Moving every atom changed three defects' by at most 0.2%. A mode near a band's edge can count as local in one cell and not in another, and one can be missed if it's weakly localised, above all in a gap, or if it lies mostly on a displaced neighbour. Under 1,000 cm⁻¹ HSE06's values, which come from its forces, are now and then rough. ", "definitions": "A local mode here lies outside the perfect crystal's phonon bands (over 1% above their top, or in a gap and 2.5% clear of them), and has at least 30% of its kinetic energy on the light atoms and their neighbours. The defect's other atoms may have modes of their own, which are given apart, and only where they were calculated and lie over 2% above the bands. The point group is that of the atoms within about 3 Å of the defect, to 0.05 Å. Modes that it makes degenerate are given as one, at their mean, since the cell's shape and its k-points can split them, and can lower the point group too. Wavenumbers are harmonic unless they're called anharmonic, and are for each element's commonest isotope. Whether a mode shows in infrared absorption or Raman scattering isn't calculated. A light atom's force constants and own wavenumbers are with every other atom held, along its three principal axes, and aren't lines of a spectrum. Its quartiles are those of the wavenumbers among which its kinetic energy along that axis is shared once all atoms move. Inside the host's bands these are rough, since they rest mostly on the perfect crystal's force constants, and are no sharp lines. A small v is a vacancy.", "structure_in_r²SCAN": {"shape": "One Sc lies on a 4-fold site of Si, with 1 O at 2.02 Å and 5 C at 2.08 to 2.78 Å. One O lies 0.86 Å from a 4-fold site of C, with 1 C at 1.37 Å, 1 Si at 1.65 Å and 1 Sc at 2.02 Å. Those two atoms are 2.02 Å apart. Of the host's other atoms, these have drawn apart: Si–C from 1.89 to 2.66 Å.", "point_group": "Cs", "atoms_Å": {"O#1": "0.000 0.000 0.000", "C#2": "-1.103 -0.639 0.488", "Si#3": "1.161 0.668 0.965", "Sc#4": "-0.673 -0.392 -1.859", "Si#5": "-0.768 -2.360 0.986", "Si#6": "-2.425 0.512 0.984"}, "largest_force_left_eV/Å": 0.007}, "electrons_in_r²SCAN": {"net_spin_μB": 1, "moments_in_the_atoms'_spheres_μB": {"O#1": 0.06, "C#2": 0.38, "Sc#4": 0.05}, "least_gap_within_one_spin_at_the_k_point_eV": 1.02, "energies_of_other_net_spins_above_it_unrelaxed_eV": {"3 μB": 2.78}}, "top_of_the_host's_phonon_bands_in_r²SCAN": "956 cm⁻¹, from the force constants of a perfect cell of 160 sites. Those lack the long-range field of the longest longitudinal optical waves, which may lie higher, or in a gap. Without that field a gap among the optical bands can also close, and a mode in it then isn't listed.", "local_modes": [{"r²SCAN_wavenumber_cm⁻¹": 1244, "degeneracy": 1, "lies": "30% above the host's phonon bands", "motion": "It mainly stretches C#2–O#1.", "shares_of_its_kinetic_energy": {"C#2": 0.5, "O#1": 0.47}, "moves_for_a_longest_of_1": {"O#1": "0.72 0.41 -0.09", "C#2": "-0.80 -0.45 0.39", "Si#3": "-0.04 -0.02 -0.05", "Si#6": "0.03 -0.04 -0.01"}, "changes_of_bonds_with_those_moves": {"O#1–C#2": 1.81, "O#1–Si#3": -0.69, "O#1–Sc#4": 0.27}, "direction_of_O#1's_move": "84° from the c axis", "isotopes_in_r²SCAN": [{"change": "¹⁸O in place of ¹⁶O at O#1", "wavenumber_cm⁻¹": 1212, "shift_cm⁻¹": -32.2}, {"change": "¹³C in place of ¹²C at C#2", "wavenumber_cm⁻¹": 1220, "shift_cm⁻¹": -24.0}], "by_method_cm⁻¹": {"r²SCAN": 1244, "HSE06": 1291, "PBEsol": 1212, "RPBE": 1208}, "methods'_range_as_%_of_their_mean": 6.7}, {"r²SCAN_wavenumber_cm⁻¹": 987, "degeneracy": 1, "lies": "3% above the host's phonon bands, but so near them that the longest longitudinal optical waves, which the cell lacks, may reach it", "motion": "It's mostly a motion of other atoms, with under a tenth of its kinetic energy on O#1.", "shares_of_its_kinetic_energy": {"C#2": 0.71, "Si#6": 0.1, "Si#5": 0.1}, "moves_for_a_longest_of_1": {"C#2": "0.50 -0.87 0.00", "Si#5": "-0.09 0.22 -0.04", "Si#6": "-0.15 0.19 0.04"}, "isotopes_in_r²SCAN": [{"change": "¹³C in place of ¹²C at C#2", "no_value": "It then mixes with other modes, or no longer counts as local."}], "by_method_cm⁻¹": {"r²SCAN": 987, "HSE06": 991, "PBEsol": 963, "RPBE": 975}, "methods'_range_as_%_of_their_mean": 2.8}], "light_atoms_in_r²SCAN": [{"atom": "O#1", "neighbours_Å": {"C#2": 1.365, "Si#3": 1.651, "Sc#4": 2.015}, "principal_axes": [{"axis": "-0.86 -0.50 -0.09", "force_constant_eV/Å²": 54.1, "own_wavenumber_cm⁻¹": 959, "quartiles_cm⁻¹": [570, 870, 1240]}, {"axis": "-0.08 -0.05 1.00", "force_constant_eV/Å²": 21.0, "own_wavenumber_cm⁻¹": 597, "quartiles_cm⁻¹": [350, 510, 820]}, {"axis": "-0.50 0.87 0.00", "force_constant_eV/Å²": 3.3, "own_wavenumber_cm⁻¹": 237, "quartiles_cm⁻¹": [170, 170, 170]}]}], "bonds_by_method_Å": {"O#1–C#2": {"r²SCAN": 1.365, "HSE06": 1.355, "PBEsol": 1.368, "RPBE": 1.373}}, "host_crystal": {"primitive_cell_Å": ["3.0779 0.0000 0.0000", "-1.5390 2.6655 0.0000", "0.0000 0.0000 10.0772"], "supercell_matrices": {"96 sites": [[4, 2, 0], [-2, 2, 0], [1, 2, 1]]}}, "run_times": ["r²SCAN relaxation, force constants and local modes, in VASP, in the small cell (97 atoms): 3,337 s on 16 vCPUs (AMD EPYC).", "HSE06 relaxation and displacements, in VASP, in the small cell (97 atoms): 2,532 s on 32 vCPUs (Intel Xeon).", "PBEsol relaxation and displacements, in VASP, in the small cell (97 atoms): 693 s on 16 vCPUs (AMD EPYC).", "RPBE relaxation and displacements, in VASP, in the small cell (97 atoms): 602 s on 16 vCPUs (AMD EPYC).", "r²SCAN single point at another spin, in VASP, in the small cell (97 atoms): 223 s on 16 vCPUs (AMD EPYC)."]}